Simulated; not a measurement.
{"formula": "BaAgCmSe3", "space_group": "Cmcm", "property": "orbital make-up of the electronic states", "method": {"name": "r²SCAN+rVV10, with Löwdin's projections of the states", "program": "our DFT code", "known_error": "In our tests on 61 crystals, our DFT code and VASP agreed within 0.05 eV on a centre and 1 point on a share nine times in ten, but another choice of orbitals often changes a share by 10 to 60% of itself, and typically moves a centre by 0.1 eV, or by 0.3 for an early metal's d and 0.7 for a metal's p."}, "notes": ["Our DFT code projects the states on free atoms' orbitals, made orthogonal by Löwdin's method, and our own script averages over energy, so counts and shares are approximate.", "A shell's centre is the mean energy of the middle 80% of its filled states, over all its element's atoms, and its marks are the means around their 10% and 90% points. Its count includes its share of the bonds, so a formally empty shell has one too.", "Energies are from the valence-band top, and states are counted down to −12 eV, or −17 for Ba 5p, Cm 6d and Se 4p. A shell may have gaps between its marks, so its centre is a mean and needn't be a level. Weight in a distant band can pull a mark far out, and the centre too.", "In reality the 5f states of Cm are much changed by spin–orbit coupling and by correlation, which are left out, so their figures are only a rough guide.", "The shares of the highest filled and the lowest empty state are means over any states that are degenerate with them. Those within 0.3 eV can differ, since a flatter band nearby can outweigh that state.", "The rest of the states lies in shells that aren't named, such as most elements' outer s, or in no orbital, as between the atoms. Most metals' empty p shells aren't projected on, so their neighbours' counts and shares take in part of that weight.", "The empty d shell of Ba is projected on for the shares, and not for the counts.", "The d shells of Ba and Cm are wide enough to take in part of the neighbours' states, so their weight in the filled states can be too high.", "These states are calculated without spin–orbit coupling, which would split Ba 5p and Se 4p.", "The remaining notes are on the crystal's structure and ground state.", "Nearly all the compounds of Cm from which the hull is built are copies of like elements' compounds, so a missing competing phase is likelier than usual.", "The gap in r²SCAN+rVV10 is typically 20 to 30% too narrow, by our tests.", "With spin–orbit coupling a gap in r²SCAN+rVV10 is usually too narrow, so it needn't be nearer the real one than the gap without.", "r²SCAN+rVV10 can choose the wrong magnetic order, or give one to a crystal that really has none."], "caution": "The crystal's structure or ground state is in some doubt; see the notes after the results.", "values": {"filled_shells": {"Ag 4d": {"electrons_per_atom": 9.8, "centre_eV": -3.92, "lower_mark_eV": -4.6, "upper_mark_eV": -1.7}, "Ba 5p": {"electrons_per_atom": 6.0, "centre_eV": -12.82, "lower_mark_eV": -13.5, "upper_mark_eV": -11.9}, "Cm 6d": {"electrons_per_atom": 2.0, "centre_eV": null, "lower_mark_eV": null, "upper_mark_eV": -1.2}, "Cm 5f": {"electrons_per_atom": 7.2, "centre_eV": -2.83, "lower_mark_eV": -3.0, "upper_mark_eV": -2.2}, "Se 4p": {"electrons_per_atom": 4.9, "centre_eV": -2.13, "lower_mark_eV": -4.3, "upper_mark_eV": -0.7}}, "shares_within_0.3_eV_of_the_valence_band_top_percent": {"Se 4p": 74, "Ag 4d": 12, "Cm 5f": 8, "Cm 6d": 2, "Ba 5d": 2, "the rest": 2}, "shares_within_0.3_eV_of_the_conduction_band_bottom_percent": {"Cm 6d": 43, "Ba 5d": 33, "Cm 5f": 10, "Se 4p": 5, "Ag 4d": 2, "the rest": 7}, "shares_of_the_highest_filled_state_percent": {"Se 4p": 77, "Ag 4d": 12, "Cm 5f": 9, "Ba 5d": 1, "the rest": 2}, "shares_of_the_lowest_empty_state_percent": {"Cm 6d": 47, "Ba 5d": 37, "Se 4p": 5, "Ag 4d": 4, "the rest": 8}}, "structure": {"cell": {"a": 4.296, "b": 14.134, "c": 10.801}, "sites": [["Ag", "4c", 0, 0.4697, 0.25], ["Ba", "4c", 0, 0.7502, 0.25], ["Cm", "4a", 0, 0, 0], ["Se", "4c", 0, 0.0799, 0.25], ["Se", "8f", 0, 0.3614, 0.0532]], "relaxed_in": "r²SCAN+rVV10", "starting_structure": "a guess, made by putting other elements into another crystal's structure, with its cell estimated from like compounds, by learned potentials and a fit to DFT's volumes"}, "ground_state": {"method": "r²SCAN+rVV10", "program": "our DFT code", "energy_above_hull_meV_per_atom": 0, "magnetic_order": "antiferromagnetic"}, "notes_on_the_results": {"notes": ["Part of Cm 6d lies far down, among the s bands, which pull its lower mark down to −12.3 eV, and can pull its centre too, which comes out at −3.58 eV, so neither is given as a value.", "The highest energy at which Ba 5p holds most of the states is −12.56 eV, with no empty range between that and the next filled states.", "The remaining notes are on the crystal's structure and ground state.", "The ground state's band edges weren't searched for again with spin–orbit coupling, so its gap with that may be too wide."]}, "run_times": {"this_property": ["Our DFT code, r²SCAN+rVV10 single point with density of states, 2 runs (24 atoms, 36 k-points, 280-point k-mesh for the density of states, spin-polarised): 3.3 to 4.1 min each on 16 vCPUs (Intel Xeon).", "Of these, the runs added for the analysis of the shells (methods run: r²SCAN+rVV10) used 65 vCPU-minutes.", "Of these, the runs added for the analysis of the band edges (methods run: r²SCAN+rVV10) used 53 vCPU-minutes.", "A calculation may also rest on runs that weren't added for it."]}}